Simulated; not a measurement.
{"material": "P3₁21 Te(10-10) on Fd-3m MgAl₂O₄(100)", "family": "junctions of semiconductors and insulators", "design": {"substrate": "MgAl2O4", "film": "Te", "fit": 1}, "method": "One abrupt interface between two stoichiometric slabs in vacuum, at 0 K, with the film strained to the substrate. Indices are on the axes of each space group's standard setting. Each crystal was relaxed beforehand in r²SCAN+rVV10 in VASP. The learned potential PET-MAD ranked its faces and endings, and with D3 chose the arrangement, and but for magnetic metals and some other magnets set the film's thinning and inner displacements and each slab's far face, which DFT holds as they are. r²SCAN+rVV10 in our DFT code (PAW, 480 eV, dipole correction) relaxed up to 6 Å on each side of the interface, and the same atoms of each slab alone, for up to three pairs of endings. The values are those of the pair with the highest work of separation less the cost of its two cuts, which is the potential's less what the bare slabs gain in DFT. That pair's bare substrate is then looked up in a table, made once beforehand, of the slabs that this library's calculations relaxed for the same cut of that face. The lowest in the same cell and on the same k-mesh is taken, unless one on another mesh, or in a smaller cell that tiles this one, is clearly lower. Any with more paired anions is passed over. The table's slab is run as it stands, in this cell and on this k-mesh, and here it's 0.76 J/m² lower than the search's own. So the work of separation, the substrate's bare levels and the dipole are that slab's. The bare film is the search's own, and may not be its lowest. The film is then joined to that slab again, as it is wherever under 0.5 J/m² of work is left. On that build the new cell ends 0.53 J/m² below the first, so it's reported, and its positions from the learned potential are that placing's. The single points of both bare slabs are then that build's too, as are the bulk runs that line the slabs up. HSE06's edges are from an earlier build, and keep the places that they have there against the middle of r²SCAN+rVV10's gap. Band edges are those of the unstrained bulk crystals in HSE06, plus any spin–orbit shift, lined up by the atoms' potentials in each slab's middle, and followed to the interface along any field there. The spin–orbit shifts of Te are HSE06's own, on that build. They're how far the whole zone's edges move, against the mean potential, when the coupling is turned on.", "check_against_measurements": {"summary": "The valence offsets were compared with published measurements on 103 pairs, whatever face was measured, and the conduction offsets on 40, many of them derived from measured gaps. They were 0.91 and 0.93 eV off (root mean square). Half of the valence offsets were within 0.38 eV, but 19 missed by over 1 eV, and the worst by 3.9 eV. Sorted afterwards, those with a face that is said to be made neutral by a partly filled plane, or with a warning of a field, did no better than predicting no change, and those with a gap of over 6 eV were about 1.2 eV off. The work and the dipole are unchecked. About a fifth of the library was added after this comparison: most of its magnets, ordered alloys and semimetals, every crystal of over 24 atoms, and those with Pr, Nd or a noble gas.", "properties": {"valence offset": {"bar": "missed, with a mean error in a change of 0.92 eV, against a bar of 0.35 and 1.76 for predicting no change", "least_change_taken_as_resolved": "0.95 eV"}, "conduction offset": {"bar": "missed, with a mean error in a change of 0.70 eV, against a bar of 0.35 and 1.42 for predicting no change", "least_change_taken_as_resolved": "0.95 eV"}}}, "known_limit": "Our DFT code often warns that a k-mesh, which is shifted off Γ, lacks the crystal's symmetry. For 107 bulk crystals with that warning, the HSE06 gaps were within 0.1 eV of VASP's. Its effect on the slabs is untested.", "warnings": ["Nothing tests how far the two crystals would react in time, or whether this interface could be grown. Other faces, endings or oxygen contents can give very different values."], "caution": "Some of these results are doubtful; see the notes after them.", "substrate": {"formula": "MgAl2O4", "space_group": "Fd-3m", "lattice_lengths_A": [8.062, 8.062, 8.062], "face": "(100)", "cells_in_the_ending": 1, "outer_planes_before_relaxing": "AlO₂, Mg at 1.1 Å, Al₂O₄ at 2.1 Å (the cut goes through a plane of Al₂O₄, and leaves it partly filled, with AlO₂)", "on_the_relaxed_bare_face": "each element's outermost atom lies at a depth of 0.0 Å for O, 1.0 Å for Al and 1.2 Å for Mg", "hse06_gap_eV": 7.27, "r2scan_rvv10_gap_without_spin_orbit_coupling_eV": 6.23, "spin_orbit_coupling_included": false, "bare_ionisation_energy_eV": 8.95, "bare_electron_affinity_eV": 1.68}, "film": {"formula": "Te", "space_group": "P3_121", "lattice_lengths_A": [4.467, 4.467, 5.95], "face": "(10-10)", "cells_in_the_ending": 1, "outer_planes_before_relaxing": "Te, Te at 1.0 Å, Te at 2.1 Å", "note": "The lattice lengths are the unstrained crystal's, and the bare levels the strained film's.", "hse06_gap_eV": 0.36, "r2scan_rvv10_gap_without_spin_orbit_coupling_eV": 0.35, "spin_orbit_coupling_included": true, "bare_ionisation_energy_eV": 4.55, "bare_electron_affinity_eV": 4.19}, "fit": "4 cells of Te(10-10) on 3 of MgAl₂O₄(100), with [0001] along [011], in 97.5 Å² and 261 atoms; the film is strained by −4.2% and −4.3% in the plane and +6.6% along its normal", "values": {"valence_offset_eV": null, "conduction_offset_eV": null, "work_of_separation_J_per_m2": null, "shortest_distance_across_A": null, "interface_dipole_eV": null, "alignment": null}, "standard_errors": {}, "definitions": {"valence_offset_eV": "The film's valence edge less the substrate's.", "conduction_offset_eV": "The film's conduction edge less the substrate's.", "work_of_separation_J_per_m2": "The energy to part the interface into two relaxed slabs, with the film still strained.", "shortest_distance_across_A": "The shortest distance between an atom of the substrate and one of the film.", "interface_dipole_eV": "How far joining raises the film's levels against the substrate's, from where a common vacuum level puts them."}, "search": ["MgAl₂O₄ ends, before relaxing and in one cell of its face, in AlO₂, Mg at 1.1 Å, Al₂O₄ at 2.1 Å (the cut goes through a plane of Al₂O₄, and leaves it partly filled, with AlO₂)", "Te ends, before relaxing and in one cell of its face, in Te, Te at 1.0 Å, Te at 2.1 Å", "Te is chiral, and the search may have laid it in either hand"], "other_endings": [], "bonding": null, "structure": {"cell_A": [[5.7, 0.0, 0.0], [0.0, 17.101, 0.0], [0.0, 0.0, 57.6]], "symbols": "O Al O Mg O O Al Al O O Mg O O Al Al O O Mg O O Al Al O O Mg O O Al Al O O Mg O O Al Al O O Mg O O Al Al O O Mg O O Al Al O O Mg O O Al Al O O Mg O Al O O Al O Mg O O Al Al O O Mg O O Al Al O O Mg O O Al Al O O Mg O O Al Al O O Mg O O Al Al O O Mg O O Al Al O O Mg O O Al Al O O Mg O O Al Al O O Mg O Al O O Al O Mg O O Al Al O O Mg O O Al Al O O Mg O O Al Al O O Mg O O Al Al O O Mg O O Al Al O O Mg O O Al Al O O Mg O O Al Al O O Mg O O Al Al O O Mg O Al O Te Te Te Te Te Te Te Te Te Te Te Te Te Te Te Te Te Te Te Te Te Te Te Te Te Te Te Te Te Te Te Te Te Te Te Te Te Te Te Te Te Te Te Te Te Te Te Te Te Te Te Te Te Te Te Te Te Te Te Te Te Te Te Te Te Te Te Te Te Te Te Te", "substrate_atoms": 189, "positions_from_the_learned_potential_A": [[1.28, 3.2, 6.74], [5.66, 3.94, 7.37], [4.09, 4.57, 7.29], [2.75, 3.1, 7.91], [5.61, 1.12, 8.98], [0.09, 4.37, 9.11], [4.18, 17.01, 9.02], [1.35, 0.05, 9.35], [2.71, 4.44, 9.36], [2.79, 1.27, 9.09], [0.01, 2.7, 10.15], [1.56, 0.08, 11.15], [4.09, 0.01, 11.03], [2.87, 1.45, 11.18], [2.83, 4.28, 11.2], [4.12, 2.85, 11.28], [1.57, 2.84, 11.3], [5.64, 17.1, 12.2], [2.85, 4.12, 13.09], [2.85, 1.58, 13.09], [1.43, 2.85, 13.2], [4.28, 2.85, 13.2], [0.0, 1.58, 13.31], [0.0, 4.12, 13.31], [2.85, 0.0, 14.21], [4.43, 2.85, 15.11], [1.27, 2.85, 15.11], [0.0, 4.28, 15.21], [0.0, 1.43, 15.21], [1.27, 0.0, 15.32], [4.43, 0.0, 15.32], [2.85, 2.85, 16.22], [0.0, 1.27, 17.12], [0.0, 4.43, 17.12], [4.28, 0.0, 17.23], [1.43, 0.0, 17.23], [2.85, 4.43, 17.34], [2.85, 1.27, 17.34], [0.0, 2.85, 18.24], [1.58, 0.0, 19.14], [4.12, 0.0, 19.14], [2.85, 1.43, 19.25], [2.85, 4.28, 19.25], [4.12, 2.85, 19.35], [1.58, 2.85, 19.35], [0.0, 0.04, 20.24], [2.85, 4.09, 21.17], [2.85, 1.58, 21.18], [1.39, 2.8, 21.28], [4.31, 2.8, 21.28], [0.0, 1.63, 21.26], [0.0, 4.18, 21.39], [2.85, 17.09, 22.19], [4.38, 2.93, 23.24], [1.32, 2.93, 23.24], [0.0, 4.32, 23.19], [4.34, 1.47, 24.4], [1.44, 16.89, 23.64], [4.26, 16.89, 23.64], [2.85, 3.84, 24.17], [0.0, 1.56, 25.39], [1.36, 1.47, 24.4], [2.85, 1.97, 25.1], [1.28, 8.9, 6.74], [5.66, 9.64, 7.37], [4.09, 10.27, 7.29], [2.75, 8.8, 7.91], [5.61, 6.82, 8.98], [0.09, 10.07, 9.11], [4.18, 5.61, 9.02], [1.35, 5.75, 9.35], [2.71, 10.14, 9.36], [2.79, 6.97, 9.09], [0.01, 8.4, 10.15], [1.56, 5.78, 11.15], [4.09, 5.71, 11.03], [2.87, 7.15, 11.18], [2.83, 9.98, 11.2], [4.12, 8.55, 11.28], [1.57, 8.54, 11.3], [5.64, 5.7, 12.2], [2.85, 9.82, 13.09], [2.85, 7.28, 13.09], [1.43, 8.55, 13.2], [4.28, 8.55, 13.2], [0.0, 7.28, 13.31], [0.0, 9.82, 13.31], [2.85, 5.7, 14.21], [4.43, 8.55, 15.11], [1.27, 8.55, 15.11], [0.0, 9.98, 15.21], [0.0, 7.13, 15.21], [1.27, 5.7, 15.32], [4.43, 5.7, 15.32], [2.85, 8.55, 16.22], [0.0, 6.97, 17.12], [0.0, 10.13, 17.12], [4.28, 5.7, 17.23], [1.43, 5.7, 17.23], [2.85, 10.13, 17.34], [2.85, 6.97, 17.34], [0.0, 8.55, 18.24], [1.58, 5.7, 19.14], [4.12, 5.7, 19.14], [2.85, 7.13, 19.25], [2.85, 9.98, 19.25], [4.12, 8.55, 19.35], [1.58, 8.55, 19.35], [0.0, 5.74, 20.24], [2.85, 9.79, 21.17], [2.85, 7.28, 21.18], [1.39, 8.5, 21.28], [4.31, 8.5, 21.28], [0.0, 7.33, 21.26], [0.0, 9.88, 21.39], [2.85, 5.69, 22.19], [4.38, 8.63, 23.24], [1.32, 8.63, 23.24], [0.0, 10.02, 23.19], [4.34, 7.17, 24.4], [1.44, 5.49, 23.64], [4.26, 5.49, 23.64], [2.85, 9.54, 24.17], [0.0, 7.26, 25.39], [1.36, 7.17, 24.4], [2.85, 7.67, 25.1], [1.28, 14.6, 6.74], [5.66, 15.34, 7.37], [4.09, 15.97, 7.29], [2.75, 14.5, 7.91], [5.61, 12.53, 8.98], [0.09, 15.78, 9.11], [4.18, 11.31, 9.02], [1.35, 11.45, 9.35], [2.71, 15.84, 9.36], [2.79, 12.67, 9.09], [0.01, 14.1, 10.15], [1.56, 11.48, 11.15], [4.09, 11.41, 11.03], [2.87, 12.85, 11.18], [2.83, 15.68, 11.2], [4.12, 14.25, 11.28], [1.57, 14.25, 11.3], [5.64, 11.4, 12.2], [2.85, 15.52, 13.09], [2.85, 12.98, 13.09], [1.43, 14.25, 13.2], [4.28, 14.25, 13.2], [0.0, 12.98, 13.31], [0.0, 15.52, 13.31], [2.85, 11.4, 14.21], [4.43, 14.25, 15.11], [1.27, 14.25, 15.11], [0.0, 15.68, 15.21], [0.0, 12.83, 15.21], [1.27, 11.4, 15.32], [4.43, 11.4, 15.32], [2.85, 14.25, 16.22], [0.0, 12.67, 17.12], [0.0, 15.83, 17.12], [4.28, 11.4, 17.23], [1.43, 11.4, 17.23], [2.85, 15.83, 17.34], [2.85, 12.67, 17.34], [0.0, 14.25, 18.24], [1.58, 11.4, 19.14], [4.12, 11.4, 19.14], [2.85, 12.83, 19.25], [2.85, 15.68, 19.25], [4.12, 14.25, 19.35], [1.58, 14.25, 19.35], [0.0, 11.44, 20.24], [2.85, 15.49, 21.17], [2.85, 12.98, 21.18], [1.39, 14.2, 21.28], [4.31, 14.2, 21.28], [0.0, 13.04, 21.26], [0.0, 15.58, 21.39], [2.85, 11.39, 22.19], [4.38, 14.33, 23.24], [1.32, 14.33, 23.24], [0.0, 15.73, 23.19], [4.34, 12.87, 24.4], [1.44, 11.19, 23.64], [4.26, 11.19, 23.64], [2.85, 15.24, 24.17], [0.0, 12.96, 25.39], [1.36, 12.87, 24.4], [2.85, 13.37, 25.1], [3.27, 16.85, 50.86], [1.31, 15.06, 49.86], [5.08, 16.88, 48.72], [2.92, 14.78, 46.61], [0.95, 0.17, 45.53], [4.74, 14.81, 44.46], [2.85, 16.94, 42.47], [0.95, 15.14, 41.41], [4.74, 16.95, 40.34], [2.85, 14.8, 38.35], [0.95, 0.17, 37.28], [4.74, 14.81, 36.21], [2.85, 16.94, 34.23], [0.95, 15.14, 33.16], [4.66, 16.9, 32.09], [2.55, 14.72, 29.98], [0.62, 0.08, 28.9], [4.35, 14.68, 27.87], [3.27, 4.02, 50.86], [1.31, 2.24, 49.86], [5.08, 4.06, 48.72], [2.92, 1.95, 46.61], [0.95, 4.45, 45.53], [4.74, 1.98, 44.46], [2.85, 4.12, 42.47], [0.95, 2.31, 41.41], [4.74, 4.12, 40.34], [2.85, 1.98, 38.35], [0.95, 4.45, 37.28], [4.74, 1.98, 36.21], [2.85, 4.12, 34.23], [0.95, 2.31, 33.16], [4.66, 4.07, 32.09], [2.55, 1.89, 29.98], [0.62, 4.36, 28.9], [4.35, 1.85, 27.87], [3.27, 8.3, 50.86], [1.31, 6.51, 49.86], [5.08, 8.33, 48.72], [2.92, 6.22, 46.61], [0.95, 8.72, 45.53], [4.74, 6.26, 44.46], [2.85, 8.39, 42.47], [0.95, 6.59, 41.41], [4.74, 8.4, 40.34], [2.85, 6.25, 38.35], [0.95, 8.72, 37.28], [4.74, 6.26, 36.21], [2.85, 8.39, 34.23], [0.95, 6.59, 33.16], [4.66, 8.34, 32.09], [2.55, 6.17, 29.98], [0.62, 8.63, 28.9], [4.35, 6.13, 27.87], [3.27, 12.57, 50.86], [1.31, 10.79, 49.86], [5.08, 12.61, 48.72], [2.92, 10.5, 46.61], [0.95, 13.0, 45.53], [4.74, 10.53, 44.46], [2.85, 12.67, 42.47], [0.95, 10.86, 41.41], [4.74, 12.67, 40.34], [2.85, 10.53, 38.35], [0.95, 13.0, 37.28], [4.74, 10.53, 36.21], [2.85, 12.67, 34.23], [0.95, 10.86, 33.16], [4.66, 12.62, 32.09], [2.55, 10.44, 29.98], [0.62, 12.91, 28.9], [4.35, 10.4, 27.87]], "relaxed_positions_A": [[1.28, 3.2, 6.74], [5.66, 3.94, 7.37], [4.09, 4.57, 7.29], [2.75, 3.1, 7.91], [5.61, 1.12, 8.98], [0.09, 4.37, 9.11], [4.18, 17.01, 9.02], [1.35, 0.05, 9.35], [2.71, 4.44, 9.36], [2.79, 1.27, 9.09], [0.01, 2.7, 10.15], [1.56, 0.08, 11.15], [4.09, 0.01, 11.03], [2.87, 1.45, 11.18], [2.83, 4.28, 11.2], [4.12, 2.85, 11.28], [1.57, 2.84, 11.3], [5.64, 17.1, 12.2], [2.85, 4.12, 13.09], [2.85, 1.58, 13.09], [1.43, 2.85, 13.2], [4.28, 2.85, 13.2], [0.0, 1.58, 13.31], [0.0, 4.12, 13.31], [2.85, 0.0, 14.21], [4.43, 2.85, 15.11], [1.27, 2.85, 15.11], [0.0, 4.28, 15.21], [0.0, 1.43, 15.21], [1.27, 0.0, 15.32], [4.43, 0.0, 15.32], [2.85, 2.85, 16.22], [0.0, 1.27, 17.12], [0.0, 4.43, 17.12], [4.28, 0.0, 17.23], [1.43, 0.0, 17.23], [2.85, 4.43, 17.34], [2.85, 1.27, 17.34], [0.0, 2.85, 18.24], [1.58, 0.0, 19.14], [4.12, 0.0, 19.14], [2.85, 1.43, 19.25], [2.85, 4.28, 19.25], [4.12, 2.85, 19.35], [1.58, 2.85, 19.35], [-0.0, 0.05, 20.24], [2.85, 4.09, 21.17], [2.85, 1.57, 21.18], [1.39, 2.8, 21.28], [4.31, 2.81, 21.27], [0.0, 1.64, 21.27], [0.0, 4.18, 21.39], [2.84, 17.08, 22.2], [4.38, 2.95, 23.24], [1.32, 2.94, 23.25], [0.0, 4.34, 23.18], [4.34, 1.48, 24.36], [1.44, 16.9, 23.65], [4.26, 16.9, 23.63], [2.85, 3.87, 24.21], [-0.01, 1.58, 25.37], [1.36, 1.48, 24.39], [2.85, 1.97, 25.09], [1.28, 8.9, 6.74], [5.66, 9.64, 7.37], [4.09, 10.27, 7.29], [2.75, 8.8, 7.91], [5.61, 6.82, 8.98], [0.09, 10.07, 9.11], [4.18, 5.61, 9.02], [1.35, 5.75, 9.35], [2.71, 10.14, 9.36], [2.79, 6.97, 9.09], [0.01, 8.4, 10.15], [1.56, 5.78, 11.15], [4.09, 5.71, 11.03], [2.87, 7.15, 11.18], [2.83, 9.98, 11.2], [4.12, 8.55, 11.28], [1.57, 8.54, 11.3], [5.64, 5.7, 12.2], [2.85, 9.82, 13.09], [2.85, 7.28, 13.09], [1.43, 8.55, 13.2], [4.28, 8.55, 13.2], [0.0, 7.28, 13.31], [0.0, 9.82, 13.31], [2.85, 5.7, 14.21], [4.43, 8.55, 15.11], [1.27, 8.55, 15.11], [0.0, 9.98, 15.21], [0.0, 7.13, 15.21], [1.27, 5.7, 15.32], [4.43, 5.7, 15.32], [2.85, 8.55, 16.22], [0.0, 6.97, 17.12], [0.0, 10.13, 17.12], [4.28, 5.7, 17.23], [1.43, 5.7, 17.23], [2.85, 10.13, 17.34], [2.85, 6.97, 17.34], [0.0, 8.55, 18.24], [1.58, 5.7, 19.14], [4.12, 5.7, 19.14], [2.85, 7.13, 19.25], [2.85, 9.98, 19.25], [4.12, 8.55, 19.35], [1.58, 8.55, 19.35], [0.0, 5.76, 20.24], [2.85, 9.8, 21.17], [2.85, 7.28, 21.18], [1.4, 8.51, 21.29], [4.31, 8.51, 21.28], [0.0, 7.34, 21.28], [0.01, 9.88, 21.4], [2.85, 5.69, 22.19], [4.38, 8.65, 23.26], [1.34, 8.65, 23.27], [0.01, 10.04, 23.2], [4.35, 7.17, 24.37], [1.45, 5.5, 23.63], [4.27, 5.5, 23.62], [2.88, 9.56, 24.29], [0.01, 7.24, 25.37], [1.37, 7.17, 24.39], [2.86, 7.64, 25.12], [1.28, 14.6, 6.74], [5.66, 15.34, 7.37], [4.09, 15.97, 7.29], [2.75, 14.5, 7.91], [5.61, 12.53, 8.98], [0.09, 15.78, 9.11], [4.18, 11.31, 9.02], [1.35, 11.45, 9.35], [2.71, 15.84, 9.36], [2.79, 12.67, 9.09], [0.01, 14.1, 10.15], [1.56, 11.48, 11.15], [4.09, 11.41, 11.03], [2.87, 12.85, 11.18], [2.83, 15.68, 11.2], [4.12, 14.25, 11.28], [1.57, 14.25, 11.3], [5.64, 11.4, 12.2], [2.85, 15.52, 13.09], [2.85, 12.98, 13.09], [1.43, 14.25, 13.2], [4.28, 14.25, 13.2], [0.0, 12.98, 13.31], [0.0, 15.52, 13.31], [2.85, 11.4, 14.21], [4.43, 14.25, 15.11], [1.27, 14.25, 15.11], [0.0, 15.68, 15.21], [0.0, 12.83, 15.21], [1.27, 11.4, 15.32], [4.43, 11.4, 15.32], [2.85, 14.25, 16.22], [0.0, 12.67, 17.12], [0.0, 15.83, 17.12], [4.28, 11.4, 17.23], [1.43, 11.4, 17.23], [2.85, 15.83, 17.34], [2.85, 12.67, 17.34], [0.0, 14.25, 18.24], [1.58, 11.4, 19.14], [4.12, 11.4, 19.14], [2.85, 12.83, 19.25], [2.85, 15.68, 19.25], [4.12, 14.25, 19.35], [1.58, 14.25, 19.35], [-0.0, 11.45, 20.24], [2.85, 15.49, 21.17], [2.85, 12.97, 21.19], [1.39, 14.2, 21.28], [4.31, 14.2, 21.28], [0.0, 13.04, 21.27], [0.0, 15.58, 21.4], [2.85, 11.38, 22.21], [4.38, 14.34, 23.25], [1.32, 14.34, 23.25], [0.0, 15.73, 23.19], [4.34, 12.87, 24.39], [1.44, 11.2, 23.65], [4.27, 11.21, 23.63], [2.86, 15.24, 24.22], [-0.0, 12.98, 25.38], [1.36, 12.87, 24.39], [2.85, 13.35, 25.11], [3.18, 16.84, 50.74], [1.22, 15.06, 49.75], [4.99, 16.88, 48.6], [2.83, 14.77, 46.49], [0.86, 0.17, 45.41], [4.65, 14.8, 44.34], [2.76, 16.94, 42.36], [0.86, 15.13, 41.29], [4.65, 16.94, 40.22], [2.76, 14.8, 38.23], [0.86, 0.17, 37.17], [4.65, 14.8, 36.1], [2.76, 16.94, 34.11], [0.86, 15.13, 33.04], [4.59, 16.91, 31.96], [2.55, 14.71, 29.96], [0.65, 0.1, 28.96], [4.39, 14.78, 27.88], [3.18, 4.02, 50.74], [1.22, 2.23, 49.75], [4.99, 4.05, 48.6], [2.83, 1.94, 46.49], [0.86, 4.44, 45.41], [4.65, 1.98, 44.34], [2.76, 4.11, 42.36], [0.86, 2.31, 41.29], [4.65, 4.12, 40.22], [2.76, 1.97, 38.23], [0.86, 4.44, 37.17], [4.65, 1.98, 36.1], [2.76, 4.11, 34.11], [0.86, 2.31, 33.04], [4.59, 4.1, 31.98], [2.56, 1.95, 30.05], [0.56, 4.3, 28.81], [4.35, 1.82, 27.94], [3.18, 8.29, 50.74], [1.22, 6.51, 49.75], [4.99, 8.33, 48.6], [2.83, 6.22, 46.49], [0.86, 8.72, 45.41], [4.65, 6.25, 44.34], [2.76, 8.39, 42.36], [0.86, 6.58, 41.29], [4.65, 8.39, 40.22], [2.76, 6.25, 38.23], [0.86, 8.72, 37.17], [4.65, 6.25, 36.1], [2.76, 8.39, 34.11], [0.86, 6.58, 33.04], [4.59, 8.35, 31.98], [2.47, 6.19, 29.85], [0.58, 8.59, 28.67], [4.3, 6.08, 27.77], [3.18, 12.57, 50.74], [1.22, 10.78, 49.75], [4.99, 12.6, 48.6], [2.83, 10.49, 46.49], [0.86, 12.99, 45.41], [4.65, 10.53, 44.34], [2.76, 12.66, 42.36], [0.86, 10.86, 41.29], [4.65, 12.67, 40.22], [2.76, 10.52, 38.23], [0.86, 12.99, 37.17], [4.65, 10.53, 36.1], [2.76, 12.66, 34.11], [0.86, 10.86, 33.04], [4.59, 12.61, 31.97], [2.5, 10.4, 29.69], [0.66, 12.94, 28.81], [4.33, 10.45, 27.59]], "largest_force_eV_per_A": 0.045}, "notes_on_the_results": {"warnings": ["MgAl₂O₄'s bare levels, and so the dipole, are those of its partly filled plane, and may be far from a real surface's. So may the line-up, where the crystals hardly bond.", "The joined cell has rearranged, moving an atom of O in MgAl₂O₄ by 2.9 Å, and another search could end elsewhere.", "Alone, the slab of MgAl₂O₄ has rearranged, moving an atom of O by 2.8 Å, much as in the joined cell. Its bare levels are that slab's, and the work is measured against it.", "The comparison with measurements had each search's own bare slabs and joined cell, so it doesn't test a work that is found this way.", "The comparison with measurements had no search of the whole zone, and took every spin–orbit shift from r²SCAN, so it doesn't test how the edges of Te are found here."], "why_null": "Values of valence_offset_eV, conduction_offset_eV, work_of_separation_J_per_m2, shortest_distance_across_A, interface_dipole_eV, alignment and bonding that aren't known to be sound are left out."}, "run_times": ["structure search with the learned potential PET-MAD and D3 (261 atoms): 786 s on 16 vCPUs (AMD EPYC).", "r²SCAN+rVV10 potentials and edges of a bulk crystal in our DFT code, 2 runs (3 to 14 atoms): 4 s each on 16 vCPUs (AMD EPYC).", "HSE06 band edges of a bulk crystal in our DFT code, 2 runs (3 to 14 atoms): 7 to 11 s each on 16 vCPUs (AMD EPYC, Intel Xeon).", "r²SCAN+rVV10 relaxation of a slab in our DFT code, 3 runs (72 to 261 atoms): 87 to 1,729 s each on 16 vCPUs (AMD EPYC, Intel Xeon).", "r²SCAN+rVV10 single point of a slab in our DFT code, 3 runs (72 to 261 atoms): 71 to 453 s each on 16 vCPUs (AMD EPYC).", "r²SCAN+rVV10 single point of the table's slab in our DFT code (189 atoms): 68 s on 16 vCPUs (Intel Xeon).", "r²SCAN+rVV10 single point of a slab in our DFT code, 3 runs (189 to 261 atoms): 68 to 716 s each on 16 vCPUs (AMD EPYC, Intel Xeon).", "r²SCAN+rVV10 single point of a slab in our DFT code (72 atoms): 293 s on 8 vCPUs (Intel Xeon).", "potentials and band edges of a bulk crystal in our DFT code, in r²SCAN+rVV10, 2 runs (3 to 14 atoms): 6 to 9 s each on 16 vCPUs (AMD EPYC, Intel Xeon).", "search of a film's placings with the learned potential PET-MAD and D3 (261 atoms): 218 s on 16 vCPUs (AMD EPYC).", "r²SCAN+rVV10 relaxation of a slab in our DFT code (261 atoms): 589 s on 32 vCPUs (Intel Xeon).", "HSE06 band edges of MgAl₂O₄, at listed points and over the zone, in our DFT code (14 atoms): 17 s on 16 vCPUs (AMD EPYC).", "HSE06 band edges of Te, at listed points and over the zone, in our DFT code (3 atoms): 18 s on 16 vCPUs (AMD EPYC).", "HSE06 band edges of Te over the zone, without and with spin–orbit coupling, each started from r²SCAN, in our DFT code (3 atoms): 130 s on 16 vCPUs (Intel Xeon)."]}